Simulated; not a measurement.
{"series": "On fluorinated monoclinic ZrO₂(-111), with 18.0 F per nm², one Zr atom takes one PMe₃ after another", "what_changes": "their number", "about": "These values are gathered from the members' own records, and the series may have further members that aren't given here. A pair of members is compared in the methods that have both. The methods disagree on it if two put it in opposite orders, each by more than any stated margin, and it's otherwise too close to tell if one is within that margin. Signs are counted likewise. A percentage is null where the mean size is within the margin. Agreement between methods doesn't show that they're right.", "quantities": [{"quantity": "the energy of the whole removal from this site, in eV", "methods_and_checks": ["A model of a step in thermal atomic layer etching. Materials and reagents are varied systematically, so this pair needn't be a known or workable etch. Each value is the energy of its equation's right side less the left, so a large positive one is a very unfavourable step. What isn't in square brackets is a gas. Each gas is the one written molecule, though some would condense or form dimers, as those of Al and Ga do strongly. Plane-wave PAW DFT, with no zero-point terms. Learned potentials proposed the structures, r²SCAN+rVV10 converged them, and any other method is a single point on those. RPBE has no dispersion term, so can put a state that dispersion binds, as it does a large adsorbed molecule, far too high. This sort of step hasn't been checked against measurements on surfaces. With two or more ligands on the atom, one search alone can miss a far lower form. "], "members": [{"member": "1", "note": "[surface] + PMe₃ → [vacancy] + ZrF₄(PMe₃). It starts from a rebuilt surface, 0.85 eV below the prepared one in r²SCAN+rVV10, in which the Zr atom has already come out onto the surface, 6.4 Å from its site, and has 6 F as neighbours. An O and an F have also traded sites 8 Å from that atom, which gives 0.2 eV of that gain. The whole face can rebuild to a lower form. Its own record lists a doubt.", "r²SCAN+rVV10": 1.74, "HSE06-D3(BJ)": 1.55, "rev-vdW-DF2": 1.31, "RPBE": 0.37, "ωB97M-V": 1.84}, {"member": "2", "note": "[surface] + 2 PMe₃ → [vacancy] + ZrF₄(PMe₃)₂. It starts from a rebuilt surface, 0.85 eV below the prepared one in r²SCAN+rVV10, in which the Zr atom has already come out onto the surface, 6.4 Å from its site, and has 6 F as neighbours. An O and an F have also traded sites 8 Å from that atom, which gives 0.2 eV of that gain. The whole face can rebuild to a lower form. Its own record lists a doubt.", "r²SCAN+rVV10": 1.0, "HSE06-D3(BJ)": 0.83, "rev-vdW-DF2": 0.69, "RPBE": 0.23, "ωB97M-V": 1.13}], "agreement": {"margin": 0.03, "all methods but RPBE": {"on_each_member's_sign": {"agree": 2, "disagree": 0}, "on_each_pair's_order": {"agree": 1, "disagree": 0}}, "all methods": {"on_each_member's_sign": {"agree": 2, "disagree": 0}, "on_each_pair's_order": {"agree": 1, "disagree": 0}}, "HSE06-D3(BJ) against r²SCAN+rVV10": {"on_each_member's_sign": {"agree": 2, "disagree": 0}, "on_each_pair's_order": {"agree": 1, "disagree": 0}, "mean_difference": -0.18, "mean_absolute_difference_as_percent_of_the_mean_size": 13.1, "mean_absolute_difference_in_changes_between_members_as_percent_of_their_mean_size": 2.7}, "rev-vdW-DF2 against r²SCAN+rVV10": {"on_each_member's_sign": {"agree": 2, "disagree": 0}, "on_each_pair's_order": {"agree": 1, "disagree": 0}, "mean_difference": -0.37, "mean_absolute_difference_as_percent_of_the_mean_size": 27.0, "mean_absolute_difference_in_changes_between_members_as_percent_of_their_mean_size": 16.2}, "ωB97M-V against r²SCAN+rVV10": {"on_each_member's_sign": {"agree": 2, "disagree": 0}, "on_each_pair's_order": {"agree": 1, "disagree": 0}, "mean_difference": 0.115, "mean_absolute_difference_as_percent_of_the_mean_size": 8.4, "mean_absolute_difference_in_changes_between_members_as_percent_of_their_mean_size": 4.1}, "RPBE against r²SCAN+rVV10": {"on_each_member's_sign": {"agree": 2, "disagree": 0}, "on_each_pair's_order": {"agree": 1, "disagree": 0}, "mean_difference": -1.07, "mean_absolute_difference_as_percent_of_the_mean_size": 78.1, "mean_absolute_difference_in_changes_between_members_as_percent_of_their_mean_size": 81.1}}}]}